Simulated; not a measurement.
{"series": "On MgF₂(110), one Mg atom takes 1 of a neutral base", "what_changes": "the ligand", "about": "These values are gathered from the members' own records, and the series may have further members that aren't given here. A pair of members is compared in the methods that have both. The methods disagree on it if two put it in opposite orders, each by more than any stated margin, and it's otherwise too close to tell if one is within that margin. Signs are counted likewise. A percentage is null where the mean size is within the margin. Agreement between methods doesn't show that they're right.", "quantities": [{"quantity": "the energy to take up the last ligand, in eV", "methods_and_checks": ["A model of a step in thermal atomic layer etching. Materials and reagents are varied systematically, so this pair needn't be a known or workable etch. Each value is the energy of its equation's right side less the left, so a large positive one is a very unfavourable step. What isn't in square brackets is a gas. Each gas is the one written molecule, though some would condense or form dimers, as those of Al and Ga do strongly. Plane-wave PAW DFT, with no zero-point terms. Learned potentials proposed the structures, r²SCAN+rVV10 converged them, and any other method is a single point on those. RPBE has no dispersion term, so can put a state that dispersion binds, as it does a large adsorbed molecule, far too high. This sort of step hasn't been checked against measurements on surfaces. With two or more ligands on the atom, one search alone can miss a far lower form. "], "members": [{"member": "CH₃CN", "note": "[surface] + CH₃CN → [Mg with 1 CH₃CN].", "r²SCAN+rVV10": -1.26, "HSE06-D3(BJ)": -1.21, "rev-vdW-DF2": -1.12, "RPBE": -0.6, "ωB97M-V": -1.22}, {"member": "CO", "note": "[surface] + CO → [Mg with 1 CO].", "r²SCAN+rVV10": -0.57, "HSE06-D3(BJ)": -0.53, "rev-vdW-DF2": -0.49, "RPBE": -0.2, "ωB97M-V": -0.51}, {"member": "DME", "note": "[surface] + DME → [Mg with 1 DME]. DME is 1,2-dimethoxyethane.", "r²SCAN+rVV10": -2.12, "HSE06-D3(BJ)": -1.98, "rev-vdW-DF2": -1.81, "RPBE": -0.49, "ωB97M-V": -2.14}, {"member": "NH₃", "note": "[surface] + NH₃ → [Mg with 1 NH₃].", "r²SCAN+rVV10": -1.41, "HSE06-D3(BJ)": -1.37, "rev-vdW-DF2": -1.29, "RPBE": -0.89, "ωB97M-V": -1.37}, {"member": "NMe₃", "note": "[surface] + NMe₃ → [Mg with 1 NMe₃]. NMe₃ is trimethylamine.", "r²SCAN+rVV10": -1.42, "HSE06-D3(BJ)": -1.37, "rev-vdW-DF2": -1.21, "RPBE": -0.29, "ωB97M-V": -1.42}, {"member": "N₂H₄", "note": "[surface] + N₂H₄ → [Mg with 1 N₂H₄].", "r²SCAN+rVV10": -2.14, "HSE06-D3(BJ)": -2.02, "rev-vdW-DF2": -1.94, "RPBE": -1.22, "ωB97M-V": -2.09}, {"member": "PEt₃", "note": "[surface] + PEt₃ → [Mg with 1 PEt₃]. PEt₃ is triethylphosphine.", "r²SCAN+rVV10": -1.69, "HSE06-D3(BJ)": -1.76, "rev-vdW-DF2": -1.4, "RPBE": -0.08, "ωB97M-V": -1.64}, {"member": "PMe₃", "note": "[surface] + PMe₃ → [Mg with 1 PMe₃]. PMe₃ is trimethylphosphine.", "r²SCAN+rVV10": -1.42, "HSE06-D3(BJ)": -1.51, "rev-vdW-DF2": -1.24, "RPBE": -0.44, "ωB97M-V": -1.36}, {"member": "THF", "note": "[surface] + THF → [Mg with 1 THF]. THF is tetrahydrofuran.", "r²SCAN+rVV10": -1.43, "HSE06-D3(BJ)": -1.39, "rev-vdW-DF2": -1.25, "RPBE": -0.45, "ωB97M-V": -1.43}, {"member": "TMEDA", "note": "[surface] + TMEDA → [Mg with 1 TMEDA]. TMEDA is tetramethylethylenediamine.", "r²SCAN+rVV10": -2.24, "HSE06-D3(BJ)": -2.16, "rev-vdW-DF2": -1.88, "RPBE": -0.18, "ωB97M-V": -2.27}, {"member": "en", "note": "[surface] + en → [Mg with 1 en]. en is ethylenediamine.", "r²SCAN+rVV10": -2.66, "HSE06-D3(BJ)": -2.61, "rev-vdW-DF2": -2.42, "RPBE": -1.45, "ωB97M-V": -2.62}, {"member": "py", "note": "[surface] + pyridine → [Mg with 1 py]. py is pyridine.", "r²SCAN+rVV10": -1.52, "HSE06-D3(BJ)": -1.52, "rev-vdW-DF2": -1.36, "RPBE": -0.69, "ωB97M-V": -1.5}], "agreement": {"margin": 0.03, "all methods but RPBE": {"on_each_member's_sign": {"agree": 12, "disagree": 0}, "on_each_pair's_order": {"agree": 57, "disagree": 7, "too_close_to_tell": 2}}, "all methods": {"on_each_member's_sign": {"agree": 12, "disagree": 0}, "on_each_pair's_order": {"agree": 35, "disagree": 28, "too_close_to_tell": 3}}, "HSE06-D3(BJ) against r²SCAN+rVV10": {"on_each_member's_sign": {"agree": 12, "disagree": 0}, "on_each_pair's_order": {"agree": 58, "disagree": 0, "too_close_to_tell": 8}, "mean_difference": 0.0375, "mean_absolute_difference_as_percent_of_the_mean_size": 3.9, "mean_absolute_difference_in_changes_between_members_as_percent_of_their_mean_size": 11.8}, "rev-vdW-DF2 against r²SCAN+rVV10": {"on_each_member's_sign": {"agree": 12, "disagree": 0}, "on_each_pair's_order": {"agree": 58, "disagree": 1, "too_close_to_tell": 7}, "mean_difference": 0.206, "mean_absolute_difference_as_percent_of_the_mean_size": 12.4, "mean_absolute_difference_in_changes_between_members_as_percent_of_their_mean_size": 15.4}, "ωB97M-V against r²SCAN+rVV10": {"on_each_member's_sign": {"agree": 12, "disagree": 0}, "on_each_pair's_order": {"agree": 59, "disagree": 0, "too_close_to_tell": 7}, "mean_difference": 0.0258, "mean_absolute_difference_as_percent_of_the_mean_size": 2.1, "mean_absolute_difference_in_changes_between_members_as_percent_of_their_mean_size": 5.7}, "RPBE against r²SCAN+rVV10": {"on_each_member's_sign": {"agree": 12, "disagree": 0}, "on_each_pair's_order": {"agree": 36, "disagree": 22, "too_close_to_tell": 8}, "mean_difference": 1.07, "mean_absolute_difference_as_percent_of_the_mean_size": 64.9, "mean_absolute_difference_in_changes_between_members_as_percent_of_their_mean_size": 91.4}}}, {"quantity": "the energy for the atom to leave with its ligands, in eV", "methods_and_checks": ["A model of a step in thermal atomic layer etching. Materials and reagents are varied systematically, so this pair needn't be a known or workable etch. Each value is the energy of its equation's right side less the left, so a large positive one is a very unfavourable step. What isn't in square brackets is a gas. Each gas is the one written molecule, though some would condense or form dimers, as those of Al and Ga do strongly. Plane-wave PAW DFT, with no zero-point terms. Learned potentials proposed the structures, r²SCAN+rVV10 converged them, and any other method is a single point on those. RPBE has no dispersion term, so can put a state that dispersion binds, as it does a large adsorbed molecule, far too high. This sort of step hasn't been checked against measurements on surfaces. With two or more ligands on the atom, one search alone can miss a far lower form. "], "members": [{"member": "CH₃CN", "note": "[Mg with 1 CH₃CN] → [vacancy] + MgF₂(CH₃CN). In r²SCAN+rVV10 the vacancy can heal by 1.0 eV.", "r²SCAN+rVV10": 6.38, "HSE06-D3(BJ)": 6.1, "rev-vdW-DF2": 5.55, "RPBE": 4.1, "ωB97M-V": 6.14}, {"member": "CO", "note": "[Mg with 1 CO] → [vacancy] + MgF₂(CO). In r²SCAN+rVV10 the vacancy can heal by 1.0 eV.", "r²SCAN+rVV10": 6.29, "HSE06-D3(BJ)": 6.03, "rev-vdW-DF2": 5.49, "RPBE": 4.24, "ωB97M-V": 6.06}, {"member": "DME", "note": "[Mg with 1 DME] → [vacancy] + MgF₂(DME). In r²SCAN+rVV10 the vacancy can heal by 1.0 eV.", "r²SCAN+rVV10": 6.51, "HSE06-D3(BJ)": 6.24, "rev-vdW-DF2": 5.65, "RPBE": 3.67, "ωB97M-V": 6.34}, {"member": "NH₃", "note": "[Mg with 1 NH₃] → [vacancy] + MgF₂(NH₃). In r²SCAN+rVV10 the vacancy can heal by 1.0 eV.", "r²SCAN+rVV10": 6.34, "HSE06-D3(BJ)": 6.07, "rev-vdW-DF2": 5.54, "RPBE": 4.23, "ωB97M-V": 6.1}, {"member": "NMe₃", "note": "[Mg with 1 NMe₃] → [vacancy] + MgF₂(NMe₃). In r²SCAN+rVV10 the vacancy can heal by 1.0 eV.", "r²SCAN+rVV10": 6.25, "HSE06-D3(BJ)": 5.99, "rev-vdW-DF2": 5.4, "RPBE": 3.67, "ωB97M-V": 6.05}, {"member": "N₂H₄", "note": "[Mg with 1 N₂H₄] → [vacancy] + MgF₂(N₂H₄). In r²SCAN+rVV10 the vacancy can heal by 1.0 eV.", "r²SCAN+rVV10": 6.95, "HSE06-D3(BJ)": 6.62, "rev-vdW-DF2": 6.09, "RPBE": 4.52, "ωB97M-V": 6.71}, {"member": "PEt₃", "note": "[Mg with 1 PEt₃] → [vacancy] + MgF₂(PEt₃). In r²SCAN+rVV10 the vacancy can heal by 1.0 eV.", "r²SCAN+rVV10": 6.66, "HSE06-D3(BJ)": 6.45, "rev-vdW-DF2": 5.72, "RPBE": 3.52, "ωB97M-V": 6.46}, {"member": "PMe₃", "note": "[Mg with 1 PMe₃] → [vacancy] + MgF₂(PMe₃). In r²SCAN+rVV10 the vacancy can heal by 1.0 eV.", "r²SCAN+rVV10": 6.5, "HSE06-D3(BJ)": 6.34, "rev-vdW-DF2": 5.67, "RPBE": 3.97, "ωB97M-V": 6.3}, {"member": "THF", "note": "[Mg with 1 THF] → [vacancy] + MgF₂(THF). In r²SCAN+rVV10 the vacancy can heal by 1.0 eV.", "r²SCAN+rVV10": 6.31, "HSE06-D3(BJ)": 6.06, "rev-vdW-DF2": 5.48, "RPBE": 3.86, "ωB97M-V": 6.09}, {"member": "TMEDA", "note": "[Mg with 1 TMEDA] → [vacancy] + MgF₂(TMEDA). In r²SCAN+rVV10 the vacancy can heal by 1.0 eV.", "r²SCAN+rVV10": 6.15, "HSE06-D3(BJ)": 5.89, "rev-vdW-DF2": 5.24, "RPBE": 2.9, "ωB97M-V": 5.98}, {"member": "en", "note": "[Mg with 1 en] → [vacancy] + MgF₂(en). In r²SCAN+rVV10 the vacancy can heal by 1.0 eV.", "r²SCAN+rVV10": 6.71, "HSE06-D3(BJ)": 6.48, "rev-vdW-DF2": 5.89, "RPBE": 4.17, "ωB97M-V": 6.5}, {"member": "py", "note": "[Mg with 1 py] → [vacancy] + MgF₂(py). In r²SCAN+rVV10 the vacancy can heal by 1.0 eV.", "r²SCAN+rVV10": 6.23, "HSE06-D3(BJ)": 6.01, "rev-vdW-DF2": 5.42, "RPBE": 3.89, "ωB97M-V": 6.01}], "agreement": {"margin": 0.03, "all methods but RPBE": {"on_each_member's_sign": {"agree": 12, "disagree": 0}, "on_each_pair's_order": {"agree": 57, "disagree": 1, "too_close_to_tell": 8}}, "all methods": {"on_each_member's_sign": {"agree": 12, "disagree": 0}, "on_each_pair's_order": {"agree": 35, "disagree": 22, "too_close_to_tell": 9}}, "HSE06-D3(BJ) against r²SCAN+rVV10": {"on_each_member's_sign": {"agree": 12, "disagree": 0}, "on_each_pair's_order": {"agree": 59, "disagree": 0, "too_close_to_tell": 7}, "mean_difference": -0.25, "mean_absolute_difference_as_percent_of_the_mean_size": 3.9, "mean_absolute_difference_in_changes_between_members_as_percent_of_their_mean_size": 17.4}, "rev-vdW-DF2 against r²SCAN+rVV10": {"on_each_member's_sign": {"agree": 12, "disagree": 0}, "on_each_pair's_order": {"agree": 61, "disagree": 0, "too_close_to_tell": 5}, "mean_difference": -0.845, "mean_absolute_difference_as_percent_of_the_mean_size": 13.1, "mean_absolute_difference_in_changes_between_members_as_percent_of_their_mean_size": 17.7}, "ωB97M-V against r²SCAN+rVV10": {"on_each_member's_sign": {"agree": 12, "disagree": 0}, "on_each_pair's_order": {"agree": 60, "disagree": 0, "too_close_to_tell": 6}, "mean_difference": -0.212, "mean_absolute_difference_as_percent_of_the_mean_size": 3.3, "mean_absolute_difference_in_changes_between_members_as_percent_of_their_mean_size": 10.7}, "RPBE against r²SCAN+rVV10": {"on_each_member's_sign": {"agree": 12, "disagree": 0}, "on_each_pair's_order": {"agree": 39, "disagree": 20, "too_close_to_tell": 7}, "mean_difference": -2.54, "mean_absolute_difference_as_percent_of_the_mean_size": 39.5, "mean_absolute_difference_in_changes_between_members_as_percent_of_their_mean_size": 158.2}}}, {"quantity": "the energy of the whole removal from this site, in eV", "methods_and_checks": ["A model of a step in thermal atomic layer etching. Materials and reagents are varied systematically, so this pair needn't be a known or workable etch. Each value is the energy of its equation's right side less the left, so a large positive one is a very unfavourable step. What isn't in square brackets is a gas. Each gas is the one written molecule, though some would condense or form dimers, as those of Al and Ga do strongly. Plane-wave PAW DFT, with no zero-point terms. Learned potentials proposed the structures, r²SCAN+rVV10 converged them, and any other method is a single point on those. RPBE has no dispersion term, so can put a state that dispersion binds, as it does a large adsorbed molecule, far too high. This sort of step hasn't been checked against measurements on surfaces. With two or more ligands on the atom, one search alone can miss a far lower form. "], "members": [{"member": "CH₃CN", "note": "[surface] + CH₃CN → [vacancy] + MgF₂(CH₃CN). In r²SCAN+rVV10 the vacancy can heal by 1.0 eV.", "r²SCAN+rVV10": 5.11, "HSE06-D3(BJ)": 4.89, "rev-vdW-DF2": 4.42, "RPBE": 3.5, "ωB97M-V": 4.92}, {"member": "CO", "note": "[surface] + CO → [vacancy] + MgF₂(CO). In r²SCAN+rVV10 the vacancy can heal by 1.0 eV.", "r²SCAN+rVV10": 5.72, "HSE06-D3(BJ)": 5.5, "rev-vdW-DF2": 5.0, "RPBE": 4.03, "ωB97M-V": 5.54}, {"member": "DME", "note": "[surface] + DME → [vacancy] + MgF₂(DME). In r²SCAN+rVV10 the vacancy can heal by 1.0 eV.", "r²SCAN+rVV10": 4.39, "HSE06-D3(BJ)": 4.26, "rev-vdW-DF2": 3.83, "RPBE": 3.18, "ωB97M-V": 4.2}, {"member": "NH₃", "note": "[surface] + NH₃ → [vacancy] + MgF₂(NH₃). In r²SCAN+rVV10 the vacancy can heal by 1.0 eV.", "r²SCAN+rVV10": 4.93, "HSE06-D3(BJ)": 4.7, "rev-vdW-DF2": 4.25, "RPBE": 3.33, "ωB97M-V": 4.73}, {"member": "NMe₃", "note": "[surface] + NMe₃ → [vacancy] + MgF₂(NMe₃). In r²SCAN+rVV10 the vacancy can heal by 1.0 eV.", "r²SCAN+rVV10": 4.83, "HSE06-D3(BJ)": 4.62, "rev-vdW-DF2": 4.19, "RPBE": 3.38, "ωB97M-V": 4.62}, {"member": "N₂H₄", "note": "[surface] + N₂H₄ → [vacancy] + MgF₂(N₂H₄). In r²SCAN+rVV10 the vacancy can heal by 1.0 eV.", "r²SCAN+rVV10": 4.8, "HSE06-D3(BJ)": 4.6, "rev-vdW-DF2": 4.15, "RPBE": 3.29, "ωB97M-V": 4.62}, {"member": "PEt₃", "note": "[surface] + PEt₃ → [vacancy] + MgF₂(PEt₃). In r²SCAN+rVV10 the vacancy can heal by 1.0 eV.", "r²SCAN+rVV10": 4.97, "HSE06-D3(BJ)": 4.69, "rev-vdW-DF2": 4.32, "RPBE": 3.44, "ωB97M-V": 4.82}, {"member": "PMe₃", "note": "[surface] + PMe₃ → [vacancy] + MgF₂(PMe₃). In r²SCAN+rVV10 the vacancy can heal by 1.0 eV.", "r²SCAN+rVV10": 5.09, "HSE06-D3(BJ)": 4.83, "rev-vdW-DF2": 4.44, "RPBE": 3.53, "ωB97M-V": 4.94}, {"member": "THF", "note": "[surface] + THF → [vacancy] + MgF₂(THF). In r²SCAN+rVV10 the vacancy can heal by 1.0 eV.", "r²SCAN+rVV10": 4.88, "HSE06-D3(BJ)": 4.67, "rev-vdW-DF2": 4.23, "RPBE": 3.41, "ωB97M-V": 4.66}, {"member": "TMEDA", "note": "[surface] + TMEDA → [vacancy] + MgF₂(TMEDA). In r²SCAN+rVV10 the vacancy can heal by 1.0 eV.", "r²SCAN+rVV10": 3.91, "HSE06-D3(BJ)": 3.73, "rev-vdW-DF2": 3.36, "RPBE": 2.72, "ωB97M-V": 3.71}, {"member": "en", "note": "[surface] + en → [vacancy] + MgF₂(en). In r²SCAN+rVV10 the vacancy can heal by 1.0 eV.", "r²SCAN+rVV10": 4.06, "HSE06-D3(BJ)": 3.87, "rev-vdW-DF2": 3.47, "RPBE": 2.71, "ωB97M-V": 3.88}, {"member": "py", "note": "[surface] + pyridine → [vacancy] + MgF₂(py). In r²SCAN+rVV10 the vacancy can heal by 1.0 eV.", "r²SCAN+rVV10": 4.71, "HSE06-D3(BJ)": 4.49, "rev-vdW-DF2": 4.05, "RPBE": 3.21, "ωB97M-V": 4.51}], "agreement": {"margin": 0.03, "all methods but RPBE": {"on_each_member's_sign": {"agree": 12, "disagree": 0}, "on_each_pair's_order": {"agree": 61, "disagree": 0, "too_close_to_tell": 5}}, "all methods": {"on_each_member's_sign": {"agree": 12, "disagree": 0}, "on_each_pair's_order": {"agree": 57, "disagree": 2, "too_close_to_tell": 7}}, "HSE06-D3(BJ) against r²SCAN+rVV10": {"on_each_member's_sign": {"agree": 12, "disagree": 0}, "on_each_pair's_order": {"agree": 61, "disagree": 0, "too_close_to_tell": 5}, "mean_difference": -0.212, "mean_absolute_difference_as_percent_of_the_mean_size": 4.4, "mean_absolute_difference_in_changes_between_members_as_percent_of_their_mean_size": 7.7}, "rev-vdW-DF2 against r²SCAN+rVV10": {"on_each_member's_sign": {"agree": 12, "disagree": 0}, "on_each_pair's_order": {"agree": 63, "disagree": 0, "too_close_to_tell": 3}, "mean_difference": -0.641, "mean_absolute_difference_as_percent_of_the_mean_size": 13.4, "mean_absolute_difference_in_changes_between_members_as_percent_of_their_mean_size": 10.5}, "ωB97M-V against r²SCAN+rVV10": {"on_each_member's_sign": {"agree": 12, "disagree": 0}, "on_each_pair's_order": {"agree": 64, "disagree": 0, "too_close_to_tell": 2}, "mean_difference": -0.187, "mean_absolute_difference_as_percent_of_the_mean_size": 3.9, "mean_absolute_difference_in_changes_between_members_as_percent_of_their_mean_size": 4.5}, "RPBE against r²SCAN+rVV10": {"on_each_member's_sign": {"agree": 12, "disagree": 0}, "on_each_pair's_order": {"agree": 58, "disagree": 2, "too_close_to_tell": 6}, "mean_difference": -1.47, "mean_absolute_difference_as_percent_of_the_mean_size": 30.8, "mean_absolute_difference_in_changes_between_members_as_percent_of_their_mean_size": 32.2}}}, {"quantity": "the energy of the whole removal from the bulk crystal, in eV", "methods_and_checks": ["A model of a step in thermal atomic layer etching. Materials and reagents are varied systematically, so this pair needn't be a known or workable etch. Each value is the energy of its equation's right side less the left, so a large positive one is a very unfavourable step. What isn't in square brackets is a gas. Each gas is the one written molecule, though some would condense or form dimers, as those of Al and Ga do strongly. Plane-wave PAW DFT, with no zero-point terms. Learned potentials proposed the structures, r²SCAN+rVV10 converged them, and any other method is a single point on those. RPBE has no dispersion term, so can put a state that dispersion binds, as it does a large adsorbed molecule, far too high. This sort of step hasn't been checked against measurements on surfaces. With two or more ligands on the atom, one search alone can miss a far lower form. "], "members": [{"member": "CH₃CN", "note": "[Mg's share of the crystal] + CH₃CN → MgF₂(CH₃CN).", "r²SCAN+rVV10": 3.28, "HSE06-D3(BJ)": 3.17, "rev-vdW-DF2": 2.82, "RPBE": 2.17, "ωB97M-V": 3.14}, {"member": "CO", "note": "[Mg's share of the crystal] + CO → MgF₂(CO).", "r²SCAN+rVV10": 3.89, "HSE06-D3(BJ)": 3.78, "rev-vdW-DF2": 3.4, "RPBE": 2.7, "ωB97M-V": 3.77}, {"member": "DME", "note": "[Mg's share of the crystal] + DME → MgF₂(DME).", "r²SCAN+rVV10": 2.55, "HSE06-D3(BJ)": 2.55, "rev-vdW-DF2": 2.23, "RPBE": 1.85, "ωB97M-V": 2.42}, {"member": "NH₃", "note": "[Mg's share of the crystal] + NH₃ → MgF₂(NH₃).", "r²SCAN+rVV10": 3.09, "HSE06-D3(BJ)": 2.99, "rev-vdW-DF2": 2.65, "RPBE": 2.0, "ωB97M-V": 2.95}, {"member": "NMe₃", "note": "[Mg's share of the crystal] + NMe₃ → MgF₂(NMe₃).", "r²SCAN+rVV10": 3.0, "HSE06-D3(BJ)": 2.91, "rev-vdW-DF2": 2.59, "RPBE": 2.05, "ωB97M-V": 2.85}, {"member": "N₂H₄", "note": "[Mg's share of the crystal] + N₂H₄ → MgF₂(N₂H₄).", "r²SCAN+rVV10": 2.97, "HSE06-D3(BJ)": 2.89, "rev-vdW-DF2": 2.55, "RPBE": 1.96, "ωB97M-V": 2.85}, {"member": "PEt₃", "note": "[Mg's share of the crystal] + PEt₃ → MgF₂(PEt₃).", "r²SCAN+rVV10": 3.13, "HSE06-D3(BJ)": 2.97, "rev-vdW-DF2": 2.72, "RPBE": 2.11, "ωB97M-V": 3.05}, {"member": "PMe₃", "note": "[Mg's share of the crystal] + PMe₃ → MgF₂(PMe₃).", "r²SCAN+rVV10": 3.25, "HSE06-D3(BJ)": 3.11, "rev-vdW-DF2": 2.83, "RPBE": 2.2, "ωB97M-V": 3.17}, {"member": "THF", "note": "[Mg's share of the crystal] + THF → MgF₂(THF).", "r²SCAN+rVV10": 3.04, "HSE06-D3(BJ)": 2.95, "rev-vdW-DF2": 2.62, "RPBE": 2.07, "ωB97M-V": 2.89}, {"member": "TMEDA", "note": "[Mg's share of the crystal] + TMEDA → MgF₂(TMEDA).", "r²SCAN+rVV10": 2.07, "HSE06-D3(BJ)": 2.02, "rev-vdW-DF2": 1.76, "RPBE": 1.38, "ωB97M-V": 1.94}, {"member": "en", "note": "[Mg's share of the crystal] + en → MgF₂(en).", "r²SCAN+rVV10": 2.22, "HSE06-D3(BJ)": 2.15, "rev-vdW-DF2": 1.87, "RPBE": 1.38, "ωB97M-V": 2.11}, {"member": "py", "note": "[Mg's share of the crystal] + pyridine → MgF₂(py).", "r²SCAN+rVV10": 2.88, "HSE06-D3(BJ)": 2.77, "rev-vdW-DF2": 2.45, "RPBE": 1.87, "ωB97M-V": 2.74}], "agreement": {"margin": 0.03, "all methods but RPBE": {"on_each_member's_sign": {"agree": 12, "disagree": 0}, "on_each_pair's_order": {"agree": 60, "disagree": 0, "too_close_to_tell": 6}}, "all methods": {"on_each_member's_sign": {"agree": 12, "disagree": 0}, "on_each_pair's_order": {"agree": 57, "disagree": 2, "too_close_to_tell": 7}}, "HSE06-D3(BJ) against r²SCAN+rVV10": {"on_each_member's_sign": {"agree": 12, "disagree": 0}, "on_each_pair's_order": {"agree": 62, "disagree": 0, "too_close_to_tell": 4}, "mean_difference": -0.0925, "mean_absolute_difference_as_percent_of_the_mean_size": 3.1, "mean_absolute_difference_in_changes_between_members_as_percent_of_their_mean_size": 8.5}, "rev-vdW-DF2 against r²SCAN+rVV10": {"on_each_member's_sign": {"agree": 12, "disagree": 0}, "on_each_pair's_order": {"agree": 62, "disagree": 0, "too_close_to_tell": 4}, "mean_difference": -0.407, "mean_absolute_difference_as_percent_of_the_mean_size": 13.8, "mean_absolute_difference_in_changes_between_members_as_percent_of_their_mean_size": 11.1}, "ωB97M-V against r²SCAN+rVV10": {"on_each_member's_sign": {"agree": 12, "disagree": 0}, "on_each_pair's_order": {"agree": 64, "disagree": 0, "too_close_to_tell": 2}, "mean_difference": -0.124, "mean_absolute_difference_as_percent_of_the_mean_size": 4.2, "mean_absolute_difference_in_changes_between_members_as_percent_of_their_mean_size": 4.9}, "RPBE against r²SCAN+rVV10": {"on_each_member's_sign": {"agree": 12, "disagree": 0}, "on_each_pair's_order": {"agree": 59, "disagree": 2, "too_close_to_tell": 5}, "mean_difference": -0.969, "mean_absolute_difference_as_percent_of_the_mean_size": 32.9, "mean_absolute_difference_in_changes_between_members_as_percent_of_their_mean_size": 32.1}}}]}